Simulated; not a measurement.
{"formula": "Ca4Ru2O9", "space_group": "P2_1/c", "property": "magnetic ground state among collinear orders", "method": {"name": "r²SCAN", "program": "dft", "known_error": "On insulators without a U in our tests, it told rightly whether a magnet has a net moment or is an antiferromagnet in 124 of 135, missed measured ordered moments by 0.4 μB on average, and gave an order to 9 of 22 that really have none. Its competing phases and elements may have used one too. Put on one zero, their energies agreed within 0.13 meV per atom in nine of ten, but about one magnetic run in fifty ended in another state."}, "notes": ["The moments are spins alone, and a site's is that within a sphere whose radius is about 0.4 of its atom's shortest bond. That holds only a third to three quarters of a 4d or 5d ion's spin.", "A label such as Ru1 counts that element's sites, in the structure's order."], "caution": "Some of these results are doubtful; see the notes after them.", "values": {"magnetic_order": "antiferromagnetic", "kind_of_order_is_decided_in_this_method": true, "net_moment_μB_per_formula_unit": 0.0, "site_moments_μB": {"Ru1": [1.45, -1.45], "Ru2": [1.45, -1.45], "O1": [0.15, -0.15], "O2": [0.14, -0.14], "O3": [0.15, -0.15], "O7": [0.16, -0.16], "O8": [0.15, -0.15], "O9": [0.14, -0.14]}, "list_of_orders": [{"order": "the ground state's order (spins opposed in all of the Ru1–Ru2 pairs at 3.89 Å, all at 3.93 Å, all of the Ru2–Ru2 pairs at 5.47 Å, none of the Ru1–Ru1 pairs at 5.54 Å, half at 5.58 Å and all at 5.62 Å)", "energy_meV_per_magnetic_atom": -55}, {"order": "spins opposed in half of the Ru1–Ru2 pairs at 3.89 Å, all at 3.93 Å, none of the Ru2–Ru2 pairs at 5.47 Å, all of the Ru1–Ru1 pairs at 5.54 Å, all at 5.58 Å and none at 5.62 Å", "energy_meV_per_magnetic_atom": -52}, {"order": "spins opposed in half of the Ru1–Ru2 pairs at 3.89 Å, all at 3.93 Å, all of the Ru2–Ru2 pairs at 5.47 Å, all of the Ru1–Ru1 pairs at 5.54 Å, all at 5.58 Å and none at 5.62 Å", "energy_meV_per_magnetic_atom": -51}, {"order": "parallel spins", "energy_meV_per_magnetic_atom": 0}]}, "structure": {"cell": {"a": 13.525, "b": 5.683, "c": 9.541, "beta": 90.92}, "sites": [["Ca", "2a", 0, 0, 0], ["Ca", "2b", 0.5, 0, 0], ["Ca", "4e", 0.0799, 0.0596, 0.332], ["Ca", "4e", 0.2553, 0.5631, 0.512], ["Ca", "4e", 0.4085, 0.059, 0.6641], ["Ru", "4e", 0.1689, 0.5033, 0.1734], ["Ru", "4e", 0.3299, 0.0064, 0.3395], ["O", "4e", 0.0588, 0.1767, 0.6091], ["O", "4e", 0.0938, 0.717, 0.6499], ["O", "4e", 0.1291, 0.0395, 0.8594], ["O", "4e", 0.2151, 0.535, 0.9709], ["O", "4e", 0.2503, 0.2043, 0.2009], ["O", "4e", 0.2847, 0.7062, 0.2363], ["O", "4e", 0.3679, 0.2175, 0.9349], ["O", "4e", 0.4049, 0.6815, 0.966], ["O", "4e", 0.4403, 0.0367, 0.2191]], "relaxed_in": "r²SCAN", "starting_structure": "a guess, made by putting other elements into another crystal's structure, and relaxing or resizing it with learned potentials"}, "ground_state": {"method": "r²SCAN", "program": "dft", "energy_above_hull_meV_per_atom": 0}, "notes_on_the_results": {"notes": ["By their coarse meshes of k-points, the list's energies can be several meV off.", "Spins are opposed in all of the Ru1–Ru2 pairs at 3.89 Å and in all at 3.91 Å. The spins form alternating (100) layers, 2.2 to 4.6 Å apart. The pairs that O bridges at over 140° are Ru–O–Ru at 3.89 Å (145 to 146°) and 3.91 Å (147°), all opposed.", "This is the lowest state found from 56 collinear starts. The list's distances and energies, per Ru, are from rougher runs with fewer k-points, on the structure relaxed from parallel spins. With the two compared states relaxed and with the full k-points, this state lies 64 meV per Ru below parallel spins. The list leaves out further states, from −50 up.", "Without a U, the gap in r²SCAN of a compound with moments on an open d shell can be several times too narrow.", "The ground state leaves out spin–orbit coupling, which is strong on Ru, and can change or remove the moments, and with them the order and any gap."]}}